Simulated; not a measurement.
{"formula": "Au(BF4)F", "space_group": "P4/n", "property": "magnetic ground state among collinear orders", "method": {"name": "r²SCAN", "program": "dft", "known_error": "On insulators without a U in our tests, it told rightly whether a magnet has a net moment or is an antiferromagnet in 124 of 135, missed measured ordered moments by 0.4 μB on average, and gave an order to 9 of 22 that really have none. Its competing phases and elements may have used any of our builds. Put on one zero, their energies agreed within 0.13 meV per atom in nine of ten, but about one magnetic run in fifty ended in another state."}, "notes": ["The moments are spins alone, and a site's is that within a sphere whose radius is about 0.4 of its atom's shortest bond.", "The values with spin–orbit coupling rest on a further run, with no atom moved and the spins started along c. All the others leave it out.", "With spin–orbit coupling a gap in r²SCAN is usually too narrow, so it needn't be nearer the real one than the gap without."], "caution": "Some of these results are doubtful; see the notes after them.", "structure": {"origin_choice": 2, "cell": {"a": 6.693, "c": 4.079}, "sites": [["Au", "2c", 0.25, 0.25, 0.1644], ["B", "2a", 0.25, 0.75, 0], ["F", "2c", 0.25, 0.25, 0.6645], ["F", "8g", 0.1017, 0.6628, 0.8034]], "relaxed_in": "r²SCAN", "starting_structure": "a guess, made by putting other elements into another crystal's structure, and relaxing or resizing it with learned potentials"}, "values": {"magnetic_order": "antiferromagnetic", "kind_of_order_is_decided_in_this_method": true, "net_moment_μB_per_formula_unit": 0.0, "site_moments_μB": {"Au": [0.39, -0.39]}, "with_spin_orbit": {"sizes_of_spin_moments_μB": {"Au": 0.33}}, "without_it_on_the_same_k_points": {"sizes_of_spin_moments_μB": {"Au": 0.4}}, "list_of_orders": [{"order": "the ground state's order (spins opposed in all of the Au–Au pairs at 4.08 Å, half at 4.92 Å and all at 6.69 Å)", "energy_meV_per_magnetic_atom": -43}, {"order": "spins opposed in all of the Au–Au pairs at 4.08 Å, none at 4.92 Å and none at 6.69 Å", "energy_meV_per_magnetic_atom": -43}, {"order": "spins opposed in all of the Au–Au pairs at 4.08 Å, half at 4.92 Å and half at 6.69 Å", "energy_meV_per_magnetic_atom": -43}, {"order": "spins opposed in all of the Au–Au pairs at 4.08 Å, all at 4.92 Å and none at 6.69 Å", "energy_meV_per_magnetic_atom": -43}, {"order": "no moments", "energy_meV_per_magnetic_atom": 0}]}, "ground_state": {"method": "r²SCAN", "program": "dft", "energy_above_hull_meV_per_atom": 34}, "notes_on_the_results": {"notes": ["By their coarse meshes of k-points, the list's energies can be several meV off.", "Spins are opposed in all of the Au–Au pairs at 4.08 Å and in half at 4.92 Å. The spins form (111) layers 1.0 to 2.1 Å apart, two up and two down. The pairs that F bridges at over 140° are Au–F–Au at 4.08 Å (180°), all opposed.", "This is the lowest state found from 11 collinear starts. The list's distances and energies, per Au, are from rougher runs with fewer k-points, on the structure relaxed from parallel spins. With the two compared states relaxed and with the full k-points, this state lies 47 meV per Au below the state without moments. In the list, the state at 0 is a metal.", "Without a U, the gap in r²SCAN of a compound with moments on an open d shell can be several times too narrow."]}}